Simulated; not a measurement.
{"material": "I4/mmm Bi₂O₂Se(101) on R-3m SrUO₄(01-12)", "family": "junctions of semiconductors and insulators", "design": {"substrate": "SrUO4", "film": "Bi2O2Se", "fit": 1}, "method": "One abrupt interface between two stoichiometric slabs in vacuum, at 0 K, with the film strained to the substrate. Indices are on the axes of each space group's standard setting. Each crystal was relaxed beforehand in r²SCAN+rVV10 in VASP. The learned potential PET-MAD ranked its faces and endings, and with D3 chose the arrangement, and but for magnetic metals and some other magnets set the film's thinning and inner displacements and each slab's far face, which DFT holds as they are. r²SCAN+rVV10 in our DFT code (PAW, 480 eV, dipole correction) relaxed up to 6 Å on each side of the interface, and the same atoms of each slab alone, for up to three pairs of endings. The values are those of the pair with the highest work of separation less the cost of its two cuts, which is the potential's less what the bare slabs gain in DFT. Band edges are those of the unstrained bulk crystals in HSE06, plus any spin–orbit shift, lined up by the atoms' potentials in each slab's middle, and followed to the interface along any field there. The spin–orbit shifts of Bi₂O₂Se are HSE06's own, on that build. They're how far the whole zone's edges move, against the mean potential, when the coupling is turned on. The spin–orbit shifts of SrUO₄ are from r²SCAN in VASP.", "check_against_measurements": {"summary": "The valence offsets were compared with published measurements on 103 pairs, whatever face was measured, and the conduction offsets on 40, many of them derived from measured gaps. They were 0.91 and 0.93 eV off (root mean square). Half of the valence offsets were within 0.38 eV, but 19 missed by over 1 eV, and the worst by 3.9 eV. Sorted afterwards, those with a face that is said to be made neutral by a partly filled plane, or with a warning of a field, did no better than predicting no change, and those with a gap of over 6 eV were about 1.2 eV off. The work and the dipole are unchecked. About a fifth of the library was added after this comparison: most of its magnets, ordered alloys and semimetals, every crystal of over 24 atoms, and those with Pr, Nd or a noble gas.", "properties": {"valence offset": {"bar": "missed, with a mean error in a change of 0.92 eV, against a bar of 0.35 and 1.76 for predicting no change", "least_change_taken_as_resolved": "0.95 eV"}, "conduction offset": {"bar": "missed, with a mean error in a change of 0.70 eV, against a bar of 0.35 and 1.42 for predicting no change", "least_change_taken_as_resolved": "0.95 eV"}}}, "known_limit": "Our DFT code often warns that a k-mesh, which is shifted off Γ, lacks the crystal's symmetry. For 107 bulk crystals with that warning, the HSE06 gaps were within 0.1 eV of VASP's. Its effect on the slabs is untested.", "warnings": ["Nothing tests how far the two crystals would react in time, or whether this interface could be grown. Other faces, endings or oxygen contents can give very different values."], "caution": "Some of these results are doubtful; see the notes after them.", "substrate": {"formula": "SrUO4", "space_group": "R-3m", "lattice_lengths_A": [3.905, 3.905, 18.553], "face": "(01-12)", "cells_in_the_ending": 1, "outer_planes_before_relaxing": "O₂, SrU at 0.9 Å, O₂ at 1.7 Å", "on_the_relaxed_bare_face": "each element's outermost atom lies at a depth of 0.0 Å for O, 0.8 Å for Sr and 1.0 Å for U", "hse06_gap_eV": 3.35, "r2scan_rvv10_gap_without_spin_orbit_coupling_eV": 2.35, "spin_orbit_coupling_included": true, "bare_ionisation_energy_eV": 6.96, "bare_electron_affinity_eV": 3.61}, "film": {"formula": "Bi2O2Se", "space_group": "I4/mmm", "lattice_lengths_A": [3.884, 3.884, 12.224], "face": "(101)", "cells_in_the_ending": 1, "outer_planes_before_relaxing": "Bi, O at 0.4 Å, Se at 1.3 Å, O at 2.2 Å", "on_the_relaxed_bare_face": "each element's outermost atom lies at a depth of 0.0 Å for Bi, 0.2 Å for O and 1.1 Å for Se", "note": "The lattice lengths are the unstrained crystal's, and the bare levels the strained film's.", "hse06_gap_eV": 0.86, "r2scan_rvv10_gap_without_spin_orbit_coupling_eV": 0.85, "spin_orbit_coupling_included": true, "bare_ionisation_energy_eV": 4.88, "bare_electron_affinity_eV": 4.03}, "fit": "2 cells of Bi₂O₂Se(101) on 2 of SrUO₄(01-12), with [010] along [2-1-10], in 51.4 Å² and 132 atoms; the film is strained by +2.6% and +0.5% in the plane and −1.0% along its normal", "values": {"valence_offset_eV": 2.21, "conduction_offset_eV": -0.28, "work_of_separation_J_per_m2": 0.54, "shortest_distance_across_A": 2.44, "interface_dipole_eV": 0.14, "alignment": "straddling (type I), with the lower conduction edge in Bi₂O₂Se and the higher valence edge in Bi₂O₂Se"}, "standard_errors": {}, "definitions": {"valence_offset_eV": "The film's valence edge less the substrate's.", "conduction_offset_eV": "The film's conduction edge less the substrate's.", "work_of_separation_J_per_m2": "The energy to part the interface into two relaxed slabs, with the film still strained.", "shortest_distance_across_A": "The shortest distance between an atom of the substrate and one of the film.", "interface_dipole_eV": "How far joining raises the film's levels against the substrate's, from where a common vacuum level puts them."}, "search": ["the learned potential PET-MAD, with D3's dispersion, relaxed 32 placings, and has a work of separation of 0.64 J/m² for this one", "SrUO₄ ends, before relaxing and in one cell of its face, in O₂, SrU at 0.9 Å, O₂ at 1.7 Å", "Bi₂O₂Se ends, before relaxing and in one cell of its face, in Bi, O at 0.4 Å, Se at 1.3 Å, O at 2.2 Å"], "other_endings": [], "bonding": "shortest distance across 2.44 Å (Bi–O, the film's atom first); contacts within 1.17 times their covalent radii and 0.7 Å of both atoms' shortest: Bi–O 3.9 per nm² at 2.44–2.46 Å, O–Sr 3.9 per nm² at 2.90–3.04 Å", "structure": {"cell_A": [[3.905, 0.0, 0.0], [0.0, 13.165, 0.0], [0.0, 0.0, 53.76]], "symbols": "O O Sr U O O O O Sr U O O O O Sr U O O O O Sr U O O O O Sr U O O O O Sr U O O O O Sr U O O O O Sr U O O O O Sr U O O O O Sr U O O O O Sr U O O O O Sr U O O Bi O Se O Bi Bi O Se O Bi Bi O Se O Bi Bi O Se O Bi Bi O Se O Bi Bi O Se O Bi Bi O Se O Bi Bi O Se O Bi Bi O Se O Bi Bi O Se O Bi Bi O Se O Bi Bi O Se O Bi", "substrate_atoms": 72, "positions_from_the_learned_potential_A": [[2.1, 3.25, 6.68], [0.01, 5.77, 6.78], [1.98, 0.7, 7.46], [0.0, 4.01, 7.6], [0.07, 2.14, 8.22], [1.93, 4.96, 8.46], [3.88, 4.31, 9.84], [1.96, 0.49, 10.02], [0.0, 1.93, 10.72], [1.95, 5.23, 10.71], [1.95, 3.39, 11.39], [0.0, 6.09, 11.61], [1.95, 5.55, 13.0], [3.9, 1.67, 13.21], [1.95, 3.11, 13.89], [0.0, 6.4, 13.89], [0.0, 4.55, 14.57], [1.95, 0.66, 14.78], [0.0, 0.13, 16.18], [1.95, 2.83, 16.39], [0.0, 4.27, 17.07], [1.95, 0.98, 17.07], [1.95, 5.7, 17.74], [0.0, 1.82, 17.96], [1.95, 1.29, 19.4], [3.87, 4.0, 19.57], [1.95, 5.49, 20.26], [3.87, 2.15, 20.23], [3.9, 0.33, 21.0], [1.89, 3.08, 21.13], [3.83, 2.49, 22.54], [2.02, 5.26, 22.79], [3.81, 0.13, 23.66], [1.91, 3.37, 23.32], [1.88, 1.65, 24.18], [0.14, 4.17, 24.41], [2.1, 9.83, 6.68], [0.01, 12.35, 6.78], [1.98, 7.29, 7.46], [0.0, 10.59, 7.6], [0.07, 8.72, 8.22], [1.93, 11.54, 8.46], [3.88, 10.89, 9.84], [1.96, 7.07, 10.02], [0.0, 8.51, 10.72], [1.95, 11.82, 10.71], [1.95, 9.97, 11.39], [0.0, 12.67, 11.61], [1.95, 12.14, 13.0], [3.9, 8.25, 13.21], [1.95, 9.69, 13.89], [0.0, 12.98, 13.89], [0.0, 11.13, 14.57], [1.95, 7.24, 14.78], [0.0, 6.71, 16.18], [1.95, 9.41, 16.39], [0.0, 10.85, 17.07], [1.95, 7.56, 17.07], [1.95, 12.29, 17.74], [0.0, 8.4, 17.96], [1.95, 7.87, 19.4], [0.04, 10.58, 19.57], [1.96, 12.07, 20.25], [0.03, 8.73, 20.24], [0.01, 6.91, 21.01], [2.02, 9.66, 21.13], [0.08, 9.08, 22.54], [1.9, 11.84, 22.77], [0.11, 6.71, 23.7], [2.0, 9.96, 23.32], [2.03, 8.24, 24.19], [3.8, 10.77, 24.4], [0.83, 1.36, 47.08], [2.84, 0.11, 46.9], [0.93, 9.87, 45.99], [0.89, 0.46, 45.11], [2.83, 12.44, 44.89], [0.9, 2.26, 43.56], [2.84, 0.96, 43.27], [0.88, 11.1, 42.35], [0.89, 1.51, 41.43], [2.84, 0.29, 41.04], [2.84, 9.9, 40.01], [2.84, 2.12, 39.61], [0.88, 12.31, 38.69], [0.89, 2.71, 37.77], [2.84, 1.5, 37.37], [2.84, 11.11, 36.34], [0.89, 9.91, 35.95], [0.88, 0.35, 35.02], [2.84, 10.5, 34.1], [2.84, 2.7, 33.71], [2.84, 12.32, 32.68], [0.89, 11.12, 32.29], [0.86, 1.55, 31.45], [2.86, 11.64, 30.47], [0.9, 10.37, 30.16], [2.89, 0.11, 28.73], [0.91, 12.12, 28.64], [0.8, 2.64, 27.86], [2.98, 12.53, 26.67], [0.61, 11.02, 26.58], [2.78, 7.94, 47.08], [0.89, 6.69, 46.9], [2.88, 3.29, 45.99], [2.84, 7.04, 45.11], [0.88, 5.86, 44.89], [2.85, 8.85, 43.56], [0.89, 7.55, 43.27], [2.84, 4.52, 42.35], [2.84, 8.09, 41.43], [0.89, 6.87, 41.04], [0.89, 3.32, 40.01], [0.89, 8.7, 39.61], [2.84, 5.72, 38.69], [2.84, 9.3, 37.77], [0.89, 8.08, 37.37], [0.89, 4.53, 36.34], [2.84, 3.33, 35.95], [2.84, 6.93, 35.02], [0.89, 3.92, 34.1], [0.89, 9.29, 33.71], [0.89, 5.74, 32.68], [2.84, 4.54, 32.29], [2.85, 8.14, 31.47], [0.86, 5.07, 30.47], [2.85, 3.81, 30.15], [0.84, 6.71, 28.69], [2.83, 5.53, 28.59], [2.93, 9.19, 27.87], [0.73, 6.0, 26.62], [3.16, 4.45, 26.54]], "relaxed_positions_A": [[2.1, 3.25, 6.68], [0.01, 5.77, 6.78], [1.98, 0.7, 7.46], [0.0, 4.01, 7.6], [0.07, 2.14, 8.22], [1.93, 4.96, 8.46], [3.88, 4.31, 9.84], [1.96, 0.49, 10.02], [0.0, 1.93, 10.72], [1.95, 5.23, 10.71], [1.95, 3.39, 11.39], [0.0, 6.09, 11.61], [1.95, 5.55, 13.0], [3.9, 1.67, 13.21], [1.95, 3.11, 13.89], [0.0, 6.4, 13.89], [0.0, 4.55, 14.57], [1.95, 0.66, 14.78], [0.0, 0.13, 16.18], [1.95, 2.83, 16.39], [0.0, 4.27, 17.07], [1.95, 0.98, 17.07], [1.95, 5.7, 17.74], [0.0, 1.82, 17.96], [1.95, 1.29, 19.37], [3.88, 4.0, 19.56], [1.95, 5.48, 20.27], [3.88, 2.15, 20.24], [3.89, 0.33, 20.98], [1.9, 3.06, 21.11], [3.84, 2.48, 22.49], [2.01, 5.24, 22.79], [3.8, 0.1, 23.74], [1.91, 3.35, 23.32], [1.88, 1.62, 24.14], [0.14, 4.11, 24.34], [2.1, 9.83, 6.68], [0.01, 12.35, 6.78], [1.98, 7.29, 7.46], [0.0, 10.59, 7.6], [0.07, 8.72, 8.22], [1.93, 11.54, 8.46], [3.88, 10.89, 9.84], [1.96, 7.07, 10.02], [0.0, 8.51, 10.72], [1.95, 11.82, 10.71], [1.95, 9.97, 11.39], [0.0, 12.67, 11.61], [1.95, 12.14, 13.0], [3.9, 8.25, 13.21], [1.95, 9.69, 13.89], [0.0, 12.98, 13.89], [0.0, 11.13, 14.57], [1.95, 7.24, 14.78], [0.0, 6.71, 16.18], [1.95, 9.41, 16.39], [0.0, 10.85, 17.07], [1.95, 7.56, 17.07], [1.95, 12.29, 17.74], [0.0, 8.4, 17.96], [1.96, 7.87, 19.37], [0.02, 10.58, 19.56], [1.95, 12.06, 20.27], [0.02, 8.73, 20.24], [0.01, 6.91, 20.98], [2.0, 9.64, 21.11], [0.06, 9.07, 22.5], [1.88, 11.82, 22.78], [0.1, 6.68, 23.8], [1.99, 9.94, 23.32], [2.02, 8.21, 24.15], [3.75, 10.71, 24.33], [0.84, 1.33, 47.06], [2.85, 0.08, 46.88], [0.94, 9.85, 45.96], [0.9, 0.43, 45.08], [2.84, 12.42, 44.87], [0.91, 2.24, 43.53], [2.85, 0.94, 43.24], [0.89, 11.07, 42.32], [0.9, 1.48, 41.4], [2.86, 0.26, 41.01], [2.85, 9.88, 39.98], [2.85, 2.09, 39.58], [0.89, 12.28, 38.66], [0.9, 2.69, 37.74], [2.86, 1.47, 37.34], [2.85, 11.08, 36.31], [0.9, 9.88, 35.92], [0.89, 0.32, 34.99], [2.85, 10.48, 34.07], [2.86, 2.68, 33.68], [2.85, 12.29, 32.65], [0.9, 11.09, 32.26], [0.86, 1.56, 31.35], [2.89, 11.64, 30.4], [0.9, 10.34, 30.15], [2.93, 0.1, 28.7], [0.94, 12.12, 28.55], [0.78, 2.66, 27.71], [3.03, 12.54, 26.59], [0.72, 11.08, 26.58], [2.79, 7.91, 47.06], [0.9, 6.67, 46.88], [2.89, 3.26, 45.96], [2.85, 7.02, 45.08], [0.89, 5.84, 44.87], [2.86, 8.82, 43.53], [0.9, 7.52, 43.24], [2.85, 4.49, 42.32], [2.85, 8.06, 41.4], [0.9, 6.84, 41.01], [0.9, 3.3, 39.98], [0.9, 8.68, 39.58], [2.85, 5.7, 38.66], [2.85, 9.27, 37.74], [0.9, 8.05, 37.34], [0.9, 4.5, 36.31], [2.85, 3.3, 35.92], [2.85, 6.91, 34.99], [0.9, 3.9, 34.07], [0.9, 9.26, 33.68], [0.9, 5.71, 32.65], [2.85, 4.51, 32.26], [2.88, 8.14, 31.35], [0.86, 5.07, 30.39], [2.85, 3.77, 30.14], [0.82, 6.69, 28.66], [2.81, 5.54, 28.51], [2.98, 9.22, 27.71], [0.71, 5.99, 26.55], [3.05, 4.48, 26.55]], "largest_force_eV_per_A": 0.044}, "notes_on_the_results": {"warnings": ["The comparison with measurements had no search of the whole zone, and took every spin–orbit shift from r²SCAN, so it doesn't test how the edges of Bi₂O₂Se are found here."]}, "run_times": ["structure search with the learned potential PET-MAD and D3 (132 atoms): 307 s on 16 vCPUs (AMD EPYC).", "r²SCAN+rVV10 potentials and edges of a bulk crystal in our DFT code (6 atoms): 7 s on 16 vCPUs (Intel Xeon).", "HSE06 band edges of a bulk crystal in our DFT code (6 atoms): 26 s on 16 vCPUs (AMD EPYC).", "r²SCAN+rVV10 potentials and edges of a bulk crystal in our DFT code (5 atoms): 5 s on 16 vCPUs (AMD EPYC).", "HSE06 band edges of a bulk crystal in our DFT code (5 atoms): 6 s on 16 vCPUs (AMD EPYC).", "r²SCAN+rVV10 relaxation of a slab in our DFT code, 2 runs (72 to 132 atoms): 730 to 2,571 s each on 16 vCPUs (Intel Xeon).", "r²SCAN+rVV10 single point of a slab in our DFT code, 2 runs (72 to 132 atoms): 375 to 1,669 s each on 16 vCPUs (Intel Xeon).", "r²SCAN+rVV10 relaxation of a slab in our DFT code (60 atoms): 97 s on 16 vCPUs (Intel Xeon).", "r²SCAN+rVV10 single point of a slab in our DFT code (60 atoms): 68 s on 16 vCPUs (Intel Xeon).", "HSE06 band edges of SrUO₄, at listed points and over the zone, in our DFT code (6 atoms): 16 s on 16 vCPUs (AMD EPYC).", "HSE06 band edges of Bi₂O₂Se, at listed points and over the zone, in our DFT code (5 atoms): 14 s on 16 vCPUs (AMD EPYC).", "HSE06 band edges of Bi₂O₂Se over the zone, without and with spin–orbit coupling, each started from r²SCAN, in our DFT code (5 atoms): 34 s on 16 vCPUs (Intel Xeon)."]}